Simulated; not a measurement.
{"property": "segregation of a dopant, solute or vacancy to a planar fault", "host": "InN", "host_structure": "wurtzite", "fault": "I1 stacking fault on (0 0 0 1)", "guest": "Te on a site of N, at a charge of +1", "series": ["Guests on sites of N at the I1 stacking fault on (0 0 0 1) in wurtzite InN"], "definition": "A segregation energy is that of the cell with the guest at a site, less that with it at the reference, 12.5 Å from the fault's middle. A negative one means that the fault binds the guest. The cell has a uniform background of opposite charge, and no free carriers. The record is for this charge alone, which needn't be the stable one. The fault is polar: in r²SCAN an electron's potential energy steps by −0.099 eV across it, as the height rises towards the cation face. So a positive guest lies 0.099 eV higher anywhere above the fault, until free carriers screen the step. Its energies are shifted to count from the crystal on the other side, with the repeated cell's own field taken out. Every method takes r²SCAN's step, so they agree more than they otherwise would.", "method": "r²SCAN, with plane waves and PAW, in a fixed periodic cell of 216 sites, in which the faults lie 26 Å apart and the guest 12.3 Å from its images. The learned potential PET-MAD, which knows no charge, relaxed 24 starts, with the guest or its neighbours pushed off each site. r²SCAN relaxed every atom, from each ideal site and from a form off it, shaken and without symmetry. The plane waves faded out smoothly about a cutoff of 510 eV, with Gaussian smearing of 0.01 eV, and energies are taken to zero width. The k-mesh was 2×2×1, shifted off Γ. The DFT code's search for lower electronic states ran on each final structure, and included magnetic ones. HSE06 and PBEsol repeated the main sites as single points on r²SCAN's structures, at 480 and 480 eV. The structures were scaled by 0.998 for PBEsol, which brings the pure host to that functional's own volume. There is no spin–orbit coupling, and no vibration or temperature. Neighbours are listed out to 2.64 Å, or to 1.22 times the nearest one's distance if that is more.", "known_errors": "No segregation energy has been checked against a measurement. Wider or longer cells moved ten guests' energies by 0.003 eV (3%) on average, and at most by 0.019. A search with about three times the starts, and harder shakes, changed one of 32 cases drawn at random by over 0.01 eV: an interstitial H, by 0.08. None of those guests had a lone pair.", "segregation_energy_on_the_site_nearest_the_fault's_middle_eV": {"r2SCAN": -0.032, "HSE06": -0.046, "PBEsol": -0.016}, "agreement": "The methods agree on the sign. They span 0.03, or 96% of their mean size.", "lowest_site_near_the_fault": {"height_ang": -1.78, "segregation_energy_eV": {"r2SCAN": -0.062, "HSE06": -0.07, "PBEsol": -0.046}}, "sites": [{"height_ang": 1.09, "segregation_energy_eV": {"r2SCAN": -0.032, "HSE06": -0.046, "PBEsol": -0.016}, "r2SCAN": {"without_the_guest": {"stacking": "cubic", "neighbours_ang": "3 In at 2.164, 1 In at 2.176", "bader_charge_e": -1.54}, "neighbours_ang": "3 In at 2.686, 1 In at 2.727", "move_off_the_site_ang": 0.14, "bader_charge_e": -0.73, "gap_on_a_mesh_that_misses_the_band_edges_eV": 1.05}}, {"height_ang": -1.78, "segregation_energy_eV": {"r2SCAN": -0.062, "HSE06": -0.07, "PBEsol": -0.046}, "r2SCAN": {"without_the_guest": {"stacking": "hexagonal", "neighbours_ang": "3 In at 2.163, 1 In at 2.169", "bader_charge_e": -1.54}, "neighbours_ang": "3 In at 2.681, 1 In at 2.728", "move_off_the_site_ang": 0.09, "bader_charge_e": -0.73, "gap_on_a_mesh_that_misses_the_band_edges_eV": 1.05}}, {"height_ang": 3.95, "segregation_energy_eV": {"r2SCAN": 0.167}, "r2SCAN": {"without_the_guest": {"stacking": "hexagonal", "neighbours_ang": "3 In at 2.162, 1 In at 2.170", "bader_charge_e": -1.55}, "neighbours_ang": "3 In at 2.684, 1 In at 2.694", "move_off_the_site_ang": 0.06, "bader_charge_e": -0.74, "gap_on_a_mesh_that_misses_the_band_edges_eV": 1.02}}, {"height_ang": -4.65, "segregation_energy_eV": {"r2SCAN": 0.0}, "r2SCAN": {"without_the_guest": {"stacking": "hexagonal", "neighbours_ang": "3 In at 2.162, 1 In at 2.170", "bader_charge_e": -1.55}, "neighbours_ang": "3 In at 2.685, 1 In at 2.725", "move_off_the_site_ang": 0.13, "bader_charge_e": -0.74, "gap_on_a_mesh_that_misses_the_band_edges_eV": 1.07}}, {"height_ang": -10.37, "segregation_energy_eV": {"r2SCAN": -0.001}, "r2SCAN": {"without_the_guest": {"stacking": "hexagonal", "neighbours_ang": "3 In at 2.162, 1 In at 2.170", "bader_charge_e": -1.55}, "neighbours_ang": "3 In at 2.685, 1 In at 2.725", "move_off_the_site_ang": 0.13, "bader_charge_e": -0.74, "gap_on_a_mesh_that_misses_the_band_edges_eV": 1.09}}, {"height_ang": 12.54, "role": "the reference", "stands_at_eV": 0.099, "r2SCAN": {"without_the_guest": {"stacking": "hexagonal", "neighbours_ang": "3 In at 2.162, 1 In at 2.170", "bader_charge_e": -1.55}, "neighbours_ang": "3 In at 2.685, 1 In at 2.725", "move_off_the_site_ang": 0.13, "bader_charge_e": -0.74, "gap_on_a_mesh_that_misses_the_band_edges_eV": 1.08}}], "clean_fault_r2SCAN": {"energy_mJ_per_m2": 40.8, "expansion_along_the_normal_ang": 0.02, "volume_for_each_site_ang3": 15.6}, "perfect_crystal_r2SCAN": {"space_group": "P6_3mc (186)", "unstrained_cell_to_which_the_indices_refer": {"a_ang": 3.548, "b_ang": 3.548, "c_ang": 5.722, "alpha": 90.0, "beta": 90.0, "gamma": 120.0}, "bulk_modulus_at_fixed_shape_and_sites_GPa": 140, "unstrained_gap_eV": 0.08}, "structures_r2SCAN": {"about": "The atoms are those nearest the guest, in Å from it, with z along the fault's normal.", "cell_ang": [[10.643, -6.145, 0.0], [0.0, 12.289, 0.0], [-1.774, 1.024, 25.769]], "at_a_height_of_1.09_ang": ["Te 0.000 0.000 0.000", "In 0.000 -2.495 0.995", "In 2.160 1.247 0.995", "In -2.161 1.247 0.994", "In 0.000 0.000 -2.727", "N 1.848 -1.067 -2.865", "N -1.848 -1.067 -2.866", "N 0.000 2.134 -2.866", "In -0.001 0.000 3.656", "N 1.828 3.166 0.128", "N 3.656 0.001 0.128", "N -1.828 -3.166 0.128", "N 1.827 -3.166 0.128", "N -3.656 0.001 0.128", "N -1.829 3.166 0.128", "N 1.824 1.053 3.096", "N -1.825 1.053 3.095", "N 0.000 -2.106 3.096"], "at_the_reference": ["Te 0.000 0.000 0.000", "In -2.161 1.248 0.991", "In -0.001 -2.495 0.991", "In 2.161 1.248 0.992", "In 0.000 0.000 -2.725", "N 0.000 -2.129 -2.886", "N 1.844 1.065 -2.886", "N -1.845 1.065 -2.886", "In -0.001 0.000 3.645", "N 1.836 3.159 0.111", "N 3.653 0.011 0.111", "N -1.818 -3.169 0.111", "N 1.817 -3.169 0.111", "N -3.654 0.011 0.111", "N -1.836 3.159 0.111", "N -1.824 1.053 3.086", "N 1.823 1.053 3.087", "N 0.000 -2.106 3.087"]}, "run_times": ["r²SCAN relaxation of the perfect crystal, in the DFT code (4 atoms): 14 s on 8 vCPUs (AMD EPYC).", "r²SCAN relaxation of a fault, with single points of it and of the perfect crystal, in the DFT code, 2 runs (18 to 34 atoms): 140 to 239 s each on 16 vCPUs (AMD EPYC, Intel Xeon).", "a search of a guest's sites and forms on the learned potential PET-MAD (216 atoms): 202 s on 16 vCPUs (AMD EPYC).", "r²SCAN runs of the wide cell without a guest, in the DFT code, 2 runs (216 atoms): 24 to 761 s each on 16 vCPUs (AMD EPYC, Intel Xeon).", "r²SCAN relaxation and single point of a guest at one site, in the DFT code, 12 runs (216 atoms): 534 to 1,745 s each on 16 vCPUs (AMD EPYC, Intel Xeon, Intel Xeon 6975P-C).", "HSE06 single points on r²SCAN's structures, in the DFT code (216 atoms): 97 s on one H100.", "PBEsol search for the perfect crystal's volume, in the DFT code (4 atoms): 5 s on 8 vCPUs (AMD EPYC).", "PBEsol single points on r²SCAN's structures, in the DFT code, 3 runs (216 atoms): 435 to 535 s each on 16 vCPUs (Intel Xeon 6975P-C)."]}